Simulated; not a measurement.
{"formula": "LaO(NO3)", "space_group": "Pcca", "property": "effective masses", "method": {"name": "r²SCAN+rVV10 without spin–orbit coupling or phonons, as the bare bands' conductivity masses, averaged over each edge's carriers at 300 K", "program": "Our DFT code and BoltzTraP2 26.3.1"}, "notes": ["The layers lie in the ac plane.", "By the lengths of its bonds it only just counts as layered, so the mass within its layers needn't be that of separate sheets.", "A carrier's mass is the harmonic mean over directions.", "The distance to the next band is the least at one k-point, among the states within 0.1 eV of the edge.", "Values are capped at 50 mₑ. A heavier mass is only rough, and the interpolation's noise can make it far too light.", "Coordinates of k are in the reciprocal axes of the conventional cell.", "The remaining notes are on the crystal's structure and ground state.", "Only estimates put some other structures of this formula higher, so one may still be lower. They rest partly on a stored DFT result in VASP's r²SCAN+rVV10, shifted by a fit to the scale of our DFT code's r²SCAN+rVV10, and partly on a structure that a learned potential relaxed, and DFT didn't.", "The gap in r²SCAN+rVV10 is typically 20 to 30% too narrow, by our tests."], "caution": "Some of these results are doubtful; see the notes after them.", "values": {"electron_mass_mₑ": 11, "electron_masses_by_direction_mₑ": {"along c": 5.5, "along a": 12, "along b": "over 50"}, "electron_mass_within_layers_mₑ": 7.5, "electron_density_of_states_mass_mₑ": 13, "effective_density_of_conduction_states_at_300_K_per_cm3": 1.2e+21, "conduction_bottom_at": "near k = (0.3, 0, 0)", "distance_to_the_next_conduction_band_eV": 0.0, "hole_mass_mₑ": 3.3, "hole_masses_by_direction_mₑ": {"along a": 2.3, "along b": 2.4, "along c": 14}, "hole_mass_within_layers_mₑ": 3.9, "hole_density_of_states_mass_mₑ": 5.1, "effective_density_of_valence_states_at_300_K_per_cm3": 2.9e+20, "valence_top_at": "near k = (0, 0.5, 0.13)", "distance_to_the_next_valence_band_eV": 0.0}, "structure": {"cell": {"a": 5.818, "b": 9.024, "c": 5.817}, "sites": [["La", "4c", 0, 0.1353, 0.25], ["N", "4c", 0, 0.6287, 0.25], ["O", "4c", 0, 0.4954, 0.25], ["O", "4d", 0.25, 0, 0.0107], ["O", "8f", 0.1303, 0.2965, 0.8835]], "relaxed_in": "r²SCAN+rVV10", "starting_structure": "a guess, made by putting other elements into another crystal's structure, and relaxing or resizing it with learned potentials"}, "ground_state": {"method": "r²SCAN+rVV10", "program": "our DFT code", "energy_above_hull_meV_per_atom": 0, "magnetic_order": "none"}, "notes_on_the_results": {"notes": ["Electrons, whose edge lies at a point near k = (0.3, 0, 0): 5.55 mₑ along c, 11.6 along a and 71 along b, with a harmonic mean of 10.7. Within the layers the mass runs from 5.55 mₑ along c to 11.6 along a, with a harmonic mean of 7.52. Their density-of-states mass, with all bands and valleys, is 13.4 mₑ. At the edge's own wavevector, the next band lies 0.11 eV higher. Among the states within 0.1 eV of the edge, that vertical distance falls to zero.", "HSE06 puts the valence top at zone-boundary point k = (0, 0.5, 0.5), so the holes' masses may differ from these."], "on_the_method": {"known_error": "We have no test on bands as narrow as its electrons' and holes', whose masses depend strongly on the functional, and whose real carriers often hop as small polarons."}}, "run_times": {"this_property": ["Our DFT code, r²SCAN+rVV10 single point with band energies, 5 runs (24 atoms, 36 k-points): from 10 s (bands at 45 k-points) to 27 s (bands at 320 k-points) on 16 vCPUs (AMD EPYC), summing to 1.7 min.", "Our DFT code, r²SCAN+rVV10 single point with band energies (24 atoms, 36 k-points, bands at 2 k-points): 10 s on 4 vCPUs (AMD EPYC).", "BoltzTraP2, band interpolation and Boltzmann transport (24 atoms, 10 bands, 362 irreducible k-points): 7 s on 4 vCPUs (AMD EPYC).", "Together these used 28 vCPU-minutes."]}}